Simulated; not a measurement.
{"material": "amorphous Ge₁₂Ga₈Te₈₀", "family": "chalcogenide glasses", "design": {"Ge": 12, "As": 0, "Sb": 0, "Si": 0, "Ga": 8, "chalcogens": {"Te": 100}}, "nominal_atomic_percent": {"Ge": 12, "Ga": 8, "Te": 80.0}, "method": "One small cell of this glass, which a learned potential quenched from the melt. r²SCAN-D3 in the DFT code relaxed the atoms without spin, in a cell whose volume the potential had set, and HSE06 was run on the result. A gap lies between a cell's highest filled and lowest empty levels at Γ. The gap without tail states leaves about four orbitals per hundred atoms out of each band. The formation energy is from the elements' crystals, with no correction. The quench is many orders of magnitude faster than any real melt's, and the glass has no hydrogen or pores, so a deposited film may be denser or lighter. This composition may crystallise or unmix when it is really melted. In tests r²SCAN-D3 lowered the potential's resting cells by 20 to 75 meV/atom, so the potential's structures are approximate.", "check_against_measurements": "None of these values has been checked against measurements.", "atoms_in_the_cell": {"Ga": 6, "Ge": 9, "Te": 62}, "shows_crystalline_order": false, "formation_energy_ev_per_atom": -0.001, "r2scan_gap_ev": 0.307, "r2scan_gap_without_tail_states_ev": 0.949, "hse06_gap_ev": 0.5, "hse06_gap_without_tail_states_ev": 1.287, "relaxation": {"converged": true, "steps": 20, "energy_change_ev": -3.085, "largest_force_left_ev_per_angstrom": 0.036}, "structure_from_the_learned_potential": {"cubic_cell_side_angstrom": 13.999, "positions_angstrom": {"Ga": [[6.577, 5.217, 0.276], [5.866, 12.394, 9.381], [13.026, 5.54, 13.356], [9.52, 4.031, 11.906], [11.106, 7.625, 5.479], [2.011, 12.012, 3.157]], "Ge": [[3.703, 9.599, 7.686], [0.35, 10.047, 5.942], [12.643, 13.528, 1.718], [8.54, 10.703, 5.258], [7.661, 7.541, 5.741], [0.441, 7.155, 7.459], [12.797, 1.581, 12.445], [9.357, 0.199, 3.928], [9.845, 0.549, 9.829]], "Te": [[5.827, 7.257, 12.807], [1.454, 1.868, 12.441], [13.084, 2.081, 4.867], [12.153, 3.932, 11.339], [5.525, 0.966, 5.17], [8.608, 5.889, 10.295], [12.176, 11.272, 0.499], [1.782, 5.73, 9.171], [1.702, 7.623, 11.177], [5.219, 4.724, 10.672], [12.548, 5.687, 6.448], [7.189, 3.135, 5.631], [11.451, 1.608, 0.716], [2.45, 10.244, 13.678], [1.309, 12.452, 5.64], [8.544, 12.234, 9.194], [11.946, 13.524, 4.344], [8.216, 13.202, 6.103], [9.16, 4.817, 0.378], [5.644, 8.998, 0.96], [2.422, 2.113, 8.051], [4.994, 0.456, 10.869], [9.827, 10.644, 2.945], [4.661, 11.996, 7.104], [2.34, 8.215, 5.772], [6.021, 6.059, 7.124], [10.243, 2.17, 7.818], [12.6, 9.301, 4.131], [9.262, 6.472, 3.991], [6.946, 11.503, 12.958], [1.866, 3.682, 1.597], [0.698, 5.632, 3.15], [12.1, 13.641, 10.81], [1.642, 5.55, 13.243], [1.175, 0.005, 1.693], [8.335, 12.869, 1.93], [9.505, 8.99, 7.174], [4.647, 12.115, 2.893], [3.238, 2.268, 4.04], [4.515, 13.529, 0.492], [9.611, 8.317, 13.677], [5.178, 2.53, 8.78], [13.394, 9.488, 8.393], [9.061, 10.249, 11.681], [1.966, 10.335, 9.547], [3.969, 7.271, 2.441], [12.097, 7.94, 12.454], [1.393, 9.641, 2.165], [11.066, 7.069, 9.875], [2.539, 4.056, 6.064], [6.292, 9.494, 4.662], [0.186, 11.552, 12.567], [6.579, 1.283, 1.012], [2.157, 13.813, 10.743], [12.242, 5.423, 1.867], [8.366, 1.701, 11.613], [5.209, 3.297, 13.117], [5.808, 5.273, 2.801], [9.016, 2.743, 3.57], [5.546, 8.182, 8.885], [13.011, 1.833, 7.605], [4.962, 10.59, 11.116]]}}, "structure_relaxed_by_dft": {"cubic_cell_side_angstrom": 13.999, "positions_angstrom": {"Ga": [[6.442, 5.326, 0.551], [6.009, 12.665, 9.679], [12.826, 5.551, 13.585], [9.451, 3.982, 11.82], [11.099, 7.665, 5.312], [1.969, 11.799, 3.041]], "Ge": [[4.33, 9.784, 7.436], [0.435, 9.731, 5.834], [12.729, 13.228, 1.599], [8.434, 10.772, 5.086], [7.6, 7.6, 5.625], [0.329, 7.012, 7.669], [12.878, 1.57, 12.374], [9.473, 0.196, 3.819], [9.883, 0.644, 9.707]], "Te": [[6.091, 7.492, 13.052], [1.466, 2.015, 12.448], [13.008, 1.947, 4.409], [12.131, 3.94, 11.497], [5.493, 0.718, 4.374], [8.779, 5.837, 10.088], [12.15, 11.048, 0.252], [1.759, 5.813, 9.489], [2.042, 7.942, 11.283], [5.189, 4.974, 10.751], [12.255, 5.731, 6.635], [7.026, 2.841, 5.676], [11.582, 1.334, 0.61], [2.5, 10.449, 13.578], [1.416, 12.077, 5.59], [8.634, 12.33, 9.39], [11.942, 13.202, 4.158], [8.411, 13.202, 5.99], [8.929, 4.453, 0.344], [5.433, 9.246, 1.143], [2.682, 2.437, 8.173], [5.118, 0.621, 11.315], [9.407, 10.524, 2.635], [4.561, 12.533, 7.574], [2.11, 7.703, 5.873], [6.086, 6.189, 7.16], [10.353, 2.435, 7.834], [12.597, 9.378, 4.052], [9.205, 6.721, 3.762], [7.107, 11.468, 13.168], [1.851, 3.995, 1.716], [0.037, 4.946, 3.622], [12.33, 13.864, 10.455], [1.355, 6.021, 13.866], [1.222, 13.803, 1.581], [8.52, 12.998, 1.687], [9.465, 9.104, 6.948], [4.599, 12.135, 2.911], [2.799, 1.634, 4.189], [4.645, 13.445, 0.281], [9.121, 7.731, 13.335], [5.309, 2.951, 8.933], [13.584, 9.482, 8.311], [9.031, 10.073, 11.764], [2.519, 10.258, 9.664], [3.791, 7.451, 2.512], [11.928, 7.857, 12.536], [1.28, 9.534, 1.869], [11.275, 6.937, 9.881], [3.054, 3.859, 5.779], [6.078, 9.619, 4.907], [0.054, 11.572, 12.408], [6.206, 1.608, 1.144], [2.409, 0.112, 10.626], [11.744, 5.114, 1.944], [8.488, 1.539, 11.665], [4.93, 3.506, 13.332], [5.796, 5.58, 3.054], [9.172, 2.822, 3.939], [6.069, 8.34, 8.993], [12.962, 1.654, 7.159], [5.141, 10.584, 11.067]]}}, "run_times": ["a learned potential's quench at 0.5 K/ps in LAMMPS, 4 melts to a run, 4 runs (400 atoms): 3,807 to 5,488 s each on 4 vCPUs (AMD EPYC, Intel Xeon).", "a learned potential's quench of 6 small cells in LAMMPS (80 atoms): 242 s on 4 vCPUs (AMD EPYC).", "r²SCAN-D3 relaxation, 6 runs (77 to 82 atoms): 330 to 809 s each on 16 vCPUs (AMD EPYC, Intel Xeon).", "r²SCAN-D3 single point, 6 runs (77 to 82 atoms): 9 to 23 s each on 16 vCPUs (AMD EPYC, Intel Xeon).", "HSE06 single point, 6 runs (77 to 82 atoms): 29 to 111 s each on 16 vCPUs (AMD EPYC, Intel Xeon)."]}